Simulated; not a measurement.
{"series": "The size of Na on a site of Ga in crystals with a gap, at the charge -1", "what_changes": "the host", "about": "These values are gathered from the members' own records, and the series may have further members that aren't given here. A pair of members is compared in the methods that have both. The methods disagree on it if two put it in opposite orders, each by more than any stated margin, and it's otherwise too close to tell if one is within that margin. Signs are counted likewise. A percentage is null where the mean size is within the margin. Agreement between methods doesn't show that they're right.", "quantities": [{"quantity": "the relaxation volume with the Fermi level tied to the valence band's edge, in Å³", "methods_and_checks": ["Plane-wave PAW DFT, from supercells' stresses, with each method on its own lattice. Against measurements, and as a share of their mean size, HSE06 missed the volumes of 12 dopants in Si, Ge, GaAs and diamond by 20% on average, the pressure shifts of 16 levels in Si, Ge, GaAs and InP by 19%, and the traceless dipoles of 6 defects in Si and diamond by 26%, with every clear sign right. Most of those levels' shifts are largely the band's own. No other host was checked, and so no oxide or nitride."], "members": [{"member": "wurtzite GaN", "HSE06": 8.6, "DD-r²SCAN": 8.3, "r²SCAN": 7.7}, {"member": "zinc-blende GaAs", "HSE06": 13.2, "DD-r²SCAN": 13.1, "r²SCAN": 12.9}, {"member": "β-Ga2O3", "HSE06": 9.5, "DD-r²SCAN": 9.0, "HSEsol": 8.5}], "agreement": {"margin": 0.7, "all methods": {"on_each_member's_sign": {"agree": 3, "disagree": 0}, "on_each_pair's_order": {"agree": 2, "disagree": 0, "too_close_to_tell": 1}}, "DD-r²SCAN against HSE06": {"on_each_member's_sign": {"agree": 3, "disagree": 0}, "on_each_pair's_order": {"agree": 2, "disagree": 0, "too_close_to_tell": 1}, "mean_difference": -0.3, "mean_absolute_difference_as_percent_of_the_mean_size": 2.9, "mean_absolute_difference_in_changes_between_members_as_percent_of_their_mean_size": 8.7}, "r²SCAN against HSE06": {"on_each_member's_sign": {"agree": 2, "disagree": 0}, "on_each_pair's_order": {"agree": 1, "disagree": 0}, "mean_difference": -0.6, "mean_absolute_difference_as_percent_of_the_mean_size": 5.5, "mean_absolute_difference_in_changes_between_members_as_percent_of_their_mean_size": 13.0}}}]}